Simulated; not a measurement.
{"property": "structure and energy of a dislocation's core", "host": "InP", "host_structure": "zinc-blende", "dislocation": "perfect screw dislocation", "burgers_vector": "1/2⟨110⟩, 4.18 Å long", "line": "⟨110⟩", "form": "a bonding from a further search, split or spread over 9 Å", "series": "The perfect screw dislocation by host and by form, and the dislocations of InP.", "cell": "A periodic cell of 288 atoms, 8.4 Å long along the line, has two straight dislocations of opposite sign. Each lies 20 Å from the nearest other, and the cell was strained to cancel its mean stress, except along the line. They were begun undissociated, and the cell is too small for widely split partials.", "method": "Plane-wave PAW DFT, at 0 K, with no vibrations or spin–orbit coupling. Every run has a cutoff of 330 eV (the middle of its fade, and below the program's default for many elements) and Gaussian smearing of 0.01 eV. r²SCAN relaxed the structures, at its own lattice. The values in HSE06 and a dielectric-dependent r²SCAN hybrid (10.3% exact exchange, which is 1/ε∞ in r²SCAN) are single points on those. Each supercell's energy follows the DFT code's search for lower electronic states, magnetic ones included. Forces are under 0.005 eV/Å on a 1×1×2 k-mesh that is shifted by a quarter step. The final energies and bands are on Γ-centred meshes, of 1×1×6 in r²SCAN, and 1×1×4 in HSE06 and the dielectric-dependent r²SCAN hybrid.", "search": "Classical potentials, fitted to other crystals of this sort or to this one, relaxed 7580 starts from elasticity, some after heating. DFT relaxed 2 of their low or well-known forms. It also relaxed 3 from further searches in this crystal or its relatives, by DFT or with a potential's help. The learned potential PET-MAD then relaxed 320 random leaps from the lowest, and DFT relaxed 1 of its other forms. Only neutral, stoichiometric cells of this period were tried.", "definition": "Energies are for each Å of one dislocation, as the mean of the two. The excess is over the same atoms in the perfect crystal, and depends on this cell. The core's energy is that less the array's anisotropic elastic energy, such that a lone dipole of width d along x has 2 E_core + 2 K ln(d/b). So it depends on the choice of b as the core's radius. The excess volume is the cell's over the crystal's for the same atoms, at the crystal's length along the line. Forms are compared by the core's energy, with r²SCAN's elastic energies in every method.", "known_errors": "This kind of calculation missed its check against measurements. Only 4 of 11 HSE06 level depths were within a factor of 1.5 (median error 61%), and those of partials in CdTe, ZnSe and GaN, which charge each other in these cells, were 680–850% too deep. r²SCAN matched 9 of 11 imaged forms, no better than guessing, missing AlN's edge and GaN's mixed core. Two spacings in CdTe were 1% and 11% too wide. Energies and bond lengths are unchecked. For the lowest forms of 12 partials and Lomer dislocations, a cell with 1.8 times the atoms changed the core's energy by 0.005 eV/Å (2%) on average, and the array's HSE06 gap by 0.05 eV (5%). Split and metallic cores can change several times as much. In 19 random cases, twice as many leaps from another seed found a lower form twice, by up to 0.015 eV/Å (4%), and once missed the first search's, by 0.07 eV/Å (12%). In 58 tests of r²SCAN, PBEsol and RPBE on small cells, these settings gave forces within 0.5% of those at 600 eV with the default cores.", "doubts": ["Some of these results are doubtful; see the notes after them."], "excess_energy_eV_per_ang": {"r²SCAN": 0.656, "HSE06": 0.667, "dielectric-dependent r²SCAN hybrid": 0.685}, "agreement": "They span 0.029 eV/Å, or 4% of their mean size.", "in_r²SCAN": {"core_energy_eV_per_ang": 0.35, "elastic_energy_eV_per_ang": 0.306, "prefactor_K_eV_per_ang": 0.277, "excess_volume_ang3_per_ang": 2.3, "crystal": {"lattice_ang": {"a": 5.907}, "stiffness_GPa": {"C11": 98, "C12": 53, "C44": 46}}}, "forms": {"energy_over_r²SCAN's_lowest_form_eV_per_ang": {"a bonding from a further search, split or spread over 9 Å": {"r²SCAN": 0.0, "HSE06": 0.0, "dielectric-dependent r²SCAN hybrid": 0.0}, "glide set, reconstructed with a double period": {"r²SCAN": 0.011, "HSE06": 0.021, "dielectric-dependent r²SCAN hybrid": 0.014}, "shuffle set, in the middle of a six-membered ring (rings as seen along the line)": {"r²SCAN": 0.021, "HSE06": 0.038, "dielectric-dependent r²SCAN hybrid": 0.025}}, "agreement": "No method puts another form more than 0.005 eV/Å below r²SCAN's lowest."}, "Kohn_Sham_levels": {"about": "In eV above the perfect crystal's valence edge, as the potential at the atoms farthest from the cores places it, and at the mesh's k-points. They include the shifts from the array's strain. Where has_gap is false, bands overlap or are partly filled. bands has up to four filled and four empty ones that reach into the gap (in a magnetic cell each is one spin's), each as its lowest and highest level, its filling, and at its end nearest mid-gap its shares within 2.3 bonds of each core (where an even spread gives 0.12).", "r²SCAN": {"crystal's_gap": 1.03, "highest_filled_level": 0.31, "lowest_empty_level": 0.97, "has_gap": true}, "HSE06": {"crystal's_gap": 1.36, "highest_filled_level": 0.38, "lowest_empty_level": 1.29, "has_gap": true, "bands": [[-0.21, 0.08, 1.0, 0.22, 0.22], [0.12, 0.37, 1.0, 0.45, 0.4], [0.13, 0.38, 1.0, 0.4, 0.45], [1.29, 2.01, 0.0, 0.13, 0.13]]}, "dielectric-dependent r²SCAN hybrid": {"crystal's_gap": 1.5, "highest_filled_level": 0.35, "lowest_empty_level": 1.42, "has_gap": true}}, "structure_in_r²SCAN": {"about": "z is along the line, and y normal to {111}. The atoms nearest to a core are given as element, x, y and z in Å from its middle, and Löwdin charge in e (less the cell's mean). Atoms count as bonded within 1.2 times the crystal's bond, and like ones that share no unlike neighbour within 1.22 times their covalent radii's sum and 1.4 bonds (1.5 if both lack a neighbour).", "cell_ang": [[22.29, -20.46, 2.09], [21.34, 20.46, -2.09], [0.0, 0.0, 8.35]], "one of the two cores": {"period_ang": 8.35, "in_8.35_ang_of_line": {"rings_of_3_4_5_or_7_atoms": {"5": 6}, "atoms_without_their_four_usual_neighbours": {"In bonded to 1 In and 3 P": 2, "P bonded to 3 In and 1 P": 2}}, "shortest_and_longest_bonds_ang": {"In–P": [2.51, 2.68], "P–P": [2.24, 2.24], "In–In": [2.81, 2.81]}, "least_and_greatest_bond_angle_deg": [88, 129], "least_and_greatest_Voronoi_volume_percent_over_the_crystal's": [-5.7, 9.8], "atoms": ["In -0.09 0.44 3.27 0.31", "In -0.03 0.51 7.74 0.31", "P -0.98 -0.39 5.53 -0.31", "P -1.51 -0.35 1.27 -0.32", "P 2.11 -0.63 0.44 -0.15", "P 2.13 -0.63 2.68 -0.14", "P 0.30 2.99 3.23 -0.32", "P 0.33 3.03 7.43 -0.32", "In -1.51 -2.90 5.26 0.32", "In -1.63 -2.90 1.08 0.32", "In -3.28 0.73 5.14 0.15", "In -3.52 0.77 2.34 0.14", "In 2.04 -3.06 7.80 0.31", "In 2.02 -3.12 3.36 0.30", "P -0.38 -3.82 7.41 -0.31", "P -0.41 -3.84 3.17 -0.31", "In -0.87 3.93 5.36 0.31", "In -0.92 3.93 1.20 0.31", "In 4.26 0.40 3.91 0.33", "In 4.39 0.42 8.33 0.30", "P -3.29 3.23 5.67 -0.31", "P -3.35 3.19 1.49 -0.31", "In 2.78 3.74 6.94 0.32", "In 2.74 3.76 2.75 0.32"]}}, "notes_on_the_results": {"doubts": ["A core is split or spread over 9 Å, so its parts lie nearer to the other dislocation than its middle does, and its energy depends on this cell more than a compact one's.", "The lowest form here is split into two 30° partials, side by side. "]}, "run_times": ["r²SCAN relaxations of a clean dipole's atoms and cell, in the DFT code, 3 runs (288 atoms): 383 to 996 s each on 60 vCPUs (AMD EPYC).", "r²SCAN single point of a clean dipole, with a search for lower electronic states, in the DFT code (288 atoms): 1,628 s on 60 vCPUs (Intel Xeon).", "HSE06 single point of a clean dipole, with a search for lower electronic states, in the DFT code (288 atoms): 4,110 s on 60 vCPUs (Intel Xeon).", "dielectric-dependent r²SCAN hybrid single point of a clean dipole, with a search for lower electronic states, in the DFT code (288 atoms): 3,192 s on 60 vCPUs (Intel Xeon).", "a search for other forms of the cores, with the learned potential PET-MAD, 2 runs (288 atoms): 377 to 503 s each on 16 vCPUs (AMD EPYC).", "r²SCAN single point of the perfect supercell, with a search for lower electronic states, in the DFT code (288 atoms): 24 s on one H200.", "HSE06 single point of the perfect supercell, with a search for lower electronic states, in the DFT code (288 atoms): 36 s on one H200.", "dielectric-dependent r²SCAN hybrid single point of the perfect supercell, with a search for lower electronic states, in the DFT code (288 atoms): 47 s on one H200.", "r²SCAN relaxations of a clean dipole's atoms and cell, in the DFT code (288 atoms): 37 s on one H200."]}